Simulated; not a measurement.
{"material": "P4₂/mnm GeO₂(110) on P4₂/mnm PbO₂(100)", "family": "junctions of semiconductors and insulators", "design": {"substrate": "PbO2", "film": "GeO2", "fit": 1}, "method": "Our DFT code. r²SCAN+rVV10 with PAW at 480 eV and a dipole correction, on two stoichiometric slabs that meet at one interface, in vacuum. A metal's slab is about 12 Å thick, and another's about 18 to 22 Å, or less in the densest crystals. The learned potential PET-MAD, with D3, thins the strained film, relaxes each slab's far face, and searches the placings of a few stored endings. It moves a magnetic metal, and some other magnets, only as a whole, and those thin as a usual metal does. For up to three pairs of endings, DFT then relaxes up to 6 Å on each side of the interface, with the rest of the film rigid, and the same atoms of each slab alone. The values are those of the pair with the highest work of separation less the cost of its two cuts, which is the potential's less what the bare slabs gain in DFT. Band edges are the unstrained bulk crystals' in HSE06, plus spin–orbit shifts from r²SCAN in VASP where an element is as heavy as Cu (in a magnet, only with Se, Br, Te or I). They are lined up by the atoms' potentials in each slab's middle, and followed to the interface along any field there. Where a metal's carriers enter r²SCAN's own bands, they are read just behind the relaxed atoms. The crystals were relaxed once beforehand in VASP's r²SCAN+rVV10, and PET-MAD ranked their faces.", "check_against_measurements": {"summary": "The valence offsets were compared with published measurements on 103 pairs, whatever face was measured, and the conduction offsets on 40, many of them derived from measured gaps. They were 0.91 and 0.93 eV off (root mean square). Half of the valence offsets were within 0.38 eV, but 19 missed by over 1 eV, and the worst by 3.9 eV. Sorted afterwards, those with a face that is said to be made neutral by a partly filled plane, or with a warning of a field, did no better than predicting no change, and those with a gap of over 6 eV were about 1.2 eV off. The work and the dipole are unchecked. About a fifth of the library was added after this comparison: most of its magnets, ordered alloys and semimetals, every crystal of over 24 atoms, and those with Pr, Nd or a noble gas.", "properties": {"valence offset": {"bar": "missed, with a mean error in a change of 0.92 eV, against a bar of 0.35 and 1.76 for predicting no change", "least_change_taken_as_resolved": "0.95 eV"}, "conduction offset": {"bar": "missed, with a mean error in a change of 0.70 eV, against a bar of 0.35 and 1.42 for predicting no change", "least_change_taken_as_resolved": "0.95 eV"}}}, "no_result": "PbO₂ has no gap in HSE06 with spin–orbit coupling.", "run_times": ["r²SCAN+rVV10 potentials and edges of a bulk crystal in our DFT code, 2 runs (6 atoms): 4 to 19 s each on 16 vCPUs (AMD EPYC, Intel Xeon).", "HSE06 band edges of a bulk crystal in our DFT code, 2 runs (6 atoms): 5 to 9 s each on 16 vCPUs (AMD EPYC).", "structure search with the learned potential PET-MAD and D3 (189 atoms): 646 s on 16 vCPUs (AMD EPYC)."]}